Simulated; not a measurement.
{"formula": "BaAg8In4", "space_group": "I4/mmm", "property": "orbital make-up of the electronic states", "method": {"name": "r²SCAN, with Löwdin's projections of the states", "program": "our DFT code", "known_error": "In our tests on 61 crystals, our DFT code and VASP agreed within 0.05 eV on a centre and 1 point on a share nine times in ten, but another choice of orbitals often changes a share by 10 to 60% of itself, and typically moves a centre by 0.1 eV, or by 0.3 for an early metal's d and 0.7 for a metal's p."}, "notes": ["Our DFT code projects the states on free atoms' orbitals, made orthogonal by Löwdin's method, and our own script averages over energy, so counts and shares are approximate.", "A shell's centre is the mean energy of the middle 80% of its filled states, over all its element's atoms, and its marks are the means around their 10% and 90% points. Its count includes its share of the bonds, so a formally empty shell has one too.", "Energies are from the Fermi level, and states are counted down to −12 eV, or −17 for Ba 5p, In 5s and In 5p. A shell may have gaps between its marks, so its centre is a mean and needn't be a level. Weight in a distant band can pull a mark far out, and the centre too.", "Densities of states are of both spins, and are converged to about 5%, except beside narrow peaks and in dips. Those at the Fermi level are averaged over about 0.1 eV, so beside a steep edge they take in its tail.", "The rest of the states lies in shells that aren't named, such as most elements' outer s, or in no orbital, as between the atoms. Most metals' empty p shells aren't projected on, so their neighbours' counts and shares take in part of that weight.", "The empty d shell of Ba is projected on for the shares, and not for the counts.", "The d shell of Ba is wide enough to take in part of the neighbours' states, so its weight at the Fermi level can be too high.", "These states are calculated without spin–orbit coupling, which would split Ba 5p and In 5p."], "structure": {"cell": {"a": 9.839, "c": 5.771}, "sites": [["Ba", "2a", 0, 0, 0], ["Ag", "8i", 0.3546, 0, 0], ["Ag", "8j", 0.2749, 0.5, 0], ["In", "8f", 0.25, 0.25, 0.25]], "relaxed_in": "r²SCAN", "starting_structure": "a guess, made by putting other elements into a known structure and scaling its cell"}, "values": {"filled_shells": {"Ba 5p": {"electrons_per_atom": 6.0, "centre_eV": -13.63, "lower_mark_eV": -13.7, "upper_mark_eV": -13.0}, "Ag 4d": {"electrons_per_atom": 9.8, "centre_eV": -4.93, "lower_mark_eV": -5.7, "upper_mark_eV": -4.0}, "In 5s": {"electrons_per_atom": 1.2, "centre_eV": -6.08, "lower_mark_eV": -8.6, "upper_mark_eV": -1.3}, "In 5p": {"electrons_per_atom": 2.7, "centre_eV": -3.03, "lower_mark_eV": -6.8, "upper_mark_eV": -0.5}}, "states_at_the_fermi_level_per_eV_per_atom": 0.34, "mean_states_per_eV_per_atom_in_ranges_from_the_fermi_level": {"−1.5 to 0 eV": 0.36, "−0.3 to 0 eV": 0.36, "0 to 0.3 eV": 0.32, "0 to 1.5 eV": 0.3}, "shares_at_the_fermi_level_percent": {"In 5p": 42, "Ba 5d": 15, "Ag 4d": 8, "In 5s": 8, "the rest": 26}, "states_at_the_fermi_level_per_eV_per_atom_of_its_element": {"Ba 5d": 0.69, "Ag 4d": 0.046, "In 5s": 0.09, "In 5p": 0.47}}, "ground_state": {"method": "r²SCAN", "program": "our DFT code", "energy_above_hull_meV_per_atom": 93, "magnetic_order": "none"}, "notes_on_the_results": {"notes": ["Within 1.5 eV of the Fermi level the density of states, per eV and atom and averaged over about 0.1 eV, is highest (0.41) at +0.85 eV. Within 1.5 eV of the Fermi level it is lowest (0.25) at +1.30 eV."]}, "run_times": {"this_property": ["Our DFT code, r²SCAN single point with density of states, 2 runs (13 atoms, 7×7×7 k-mesh, 13×13×13 k-mesh for the density of states): 26 to 50 s each on 16 vCPUs.", "Of these, the runs added for the analysis of the shells (methods run: r²SCAN) used 6.9 vCPU-minutes.", "Of these, the runs added for the analysis of the Fermi level (methods run: r²SCAN) used 13 vCPU-minutes.", "A calculation may also rest on runs that weren't added for it."]}}